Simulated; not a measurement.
{"formula": "Ra2InZrO6", "space_group": "Fm-3m", "property": "band gap", "method": {"name": "HSE06, without phonons or spin–orbit coupling", "program": "dft", "known_error": "In our tests HSE06 and r²SCAN disagreed on which magnets are half-metals, as on Co₂MnSi and Co₂FeSi, and we have no test of one spin's gap against measurement."}, "notes": ["HSE06 exaggerates a metal's splitting of the spins, and can make a half-metal of one that really has no such gap, or no moments.", "The calculation keeps the crystal's symmetry, so it could miss a gap that needs orbitals or charges to order, or atoms to pair.", "The remaining notes are on the crystal's structure and ground state.", "Nearly all the compounds of Ra from which the hull is built are copies of like elements' compounds, so a missing competing phase is likelier than usual.", "r²SCAN can give a metal moments that are too large, or that the real one lacks, and can choose the wrong order."], "caution": "The crystal's structure or ground state is in some doubt; see the notes after the results.", "structure": {"cell": {"a": 8.541}, "sites": [["Ra", "8c", 0.25, 0.25, 0.25], ["In", "4a", 0, 0, 0], ["Zr", "4b", 0.5, 0.5, 0.5], ["O", "24e", 0.2544, 0, 0]], "relaxed_in": "r²SCAN", "starting_structure": "a guess, made by putting other elements into another crystal's structure, with its cell estimated from like compounds, by learned potentials and a fit to DFT's volumes"}, "values": {"band_gap_eV": 0.0, "gap_of_one_spin_eV": 6.21, "sizes_of_the_largest_moments_within_atomic_spheres_μB": {"O": 0.18}}, "ground_state": {"method": "r²SCAN", "program": "dft", "energy_above_hull_meV_per_atom": 54, "band_gap_eV": 0.0, "band_gap_with_spin_orbit_eV": 0.0, "magnetic_order": "ferromagnetic"}, "notes_on_the_results": {"notes": ["It is a half-metal in HSE06: the majority spin has a gap of 6.21 eV, with the Fermi level about 0.4 eV above the gap's lower edge.", "In r²SCAN it is a half-metal too.", "The remaining notes are on the crystal's structure and ground state.", "The crystal's carriers and moments are those of holes in its anions' p bands. A functional without exact exchange spreads such holes too far, and so can a hybrid on the same symmetric structure. A real crystal would probably trap them, on single anions or in bonds between two, and not be a magnetic metal."]}, "run_times": {"this_property": ["HSE06 single point with band energies (10 atoms, 5×5×5 k-mesh, bands at 8 k-points, spin-polarised): 39 s on 32 vCPUs (Intel Xeon)."]}}